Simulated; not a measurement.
{"series": "Ag at the Σ5 (210)[001] symmetric tilt boundary of bcc metals", "what_changes": "the host", "about": "These values are gathered from the members' own records, and the series may have further members that aren't given here. A pair of members is compared in the methods that have both. The methods disagree on it if two put it in opposite orders, each by more than any stated margin, and it's otherwise too close to tell if one is within that margin. Signs are counted likewise. A percentage is null where the mean size is within the margin. Agreement between methods doesn't show that they're right.", "quantities": [{"quantity": "segregation energy, in eV: the guest's lowest form at the boundary less its lowest in the bulk, so negative where it's bound", "methods_and_checks": ["r²SCAN relaxations, from a learned potential's search, with the other methods as single points on those structures, scaled to their own lattices. They're at 0 K, with one guest in a small periodic cell. In our tests on 14 cases in metals, twice the area moved the lowest segregation energy by 0.04 eV on average (6% of the mean size, and at most 0.20 eV), and the change in the work of separation by 0.05 eV on average (5% of the mean size, and at most 0.39 eV). Harder searches on other potentials found a form over 0.05 eV lower, in the bulk or at the boundary, in none of 40 random cases, and on the faces in 1 of 40. This sort missed its lab check, of segregation energies in metals. Differences between guests' enthalpies in one metal were off by 0.43 eV, or 139% of their measured size. The median of three of our higher-energy boundaries stood for a polycrystal. Ours is the lowest site's energy at 0 K, while a measurement is made hot, and averages over many sites."], "members": [{"member": "Mo", "r²SCAN": -1.2, "PBEsol": -1.08, "RPBE": -1.14}, {"member": "W", "r²SCAN": -1.49, "PBEsol": -1.32, "RPBE": -1.4}], "agreement": {"margin": 0.05, "all methods": {"on_each_member's_sign": {"agree": 2, "disagree": 0}, "on_each_pair's_order": {"agree": 1, "disagree": 0}}, "PBEsol against r²SCAN": {"on_each_member's_sign": {"agree": 2, "disagree": 0}, "on_each_pair's_order": {"agree": 1, "disagree": 0}, "mean_difference": 0.145, "mean_absolute_difference_as_percent_of_the_mean_size": 10.8, "mean_absolute_difference_in_changes_between_members_as_percent_of_their_mean_size": 17.2}, "RPBE against r²SCAN": {"on_each_member's_sign": {"agree": 2, "disagree": 0}, "on_each_pair's_order": {"agree": 1, "disagree": 0}, "mean_difference": 0.075, "mean_absolute_difference_as_percent_of_the_mean_size": 5.6, "mean_absolute_difference_in_changes_between_members_as_percent_of_their_mean_size": 10.3}}}, {"quantity": "change in the ideal work of separation, in eV for each guest, when the boundary is parted into two free faces, with the guest in its lowest form on or just under either face", "methods_and_checks": ["r²SCAN relaxations, from a learned potential's search, with the other methods as single points on those structures, scaled to their own lattices. They're at 0 K, with one guest in a small periodic cell. In our tests on 14 cases in metals, twice the area moved the lowest segregation energy by 0.04 eV on average (6% of the mean size, and at most 0.20 eV), and the change in the work of separation by 0.05 eV on average (5% of the mean size, and at most 0.39 eV). Harder searches on other potentials found a form over 0.05 eV lower, in the bulk or at the boundary, in none of 40 random cases, and on the faces in 1 of 40. This sort passed its lab check, of the sign of a guest's effect on cohesion in metals. Most of those measurements are loose, and the size of the change is unchecked."], "members": [{"member": "Mo", "r²SCAN": -1.51, "PBEsol": -1.54, "RPBE": -1.6}, {"member": "W", "r²SCAN": -2.0, "PBEsol": -2.0, "RPBE": -2.05}], "agreement": {"margin": 0.05, "all methods": {"on_each_member's_sign": {"agree": 2, "disagree": 0}, "on_each_pair's_order": {"agree": 1, "disagree": 0}}, "PBEsol against r²SCAN": {"on_each_member's_sign": {"agree": 2, "disagree": 0}, "on_each_pair's_order": {"agree": 1, "disagree": 0}, "mean_difference": -0.015, "mean_absolute_difference_as_percent_of_the_mean_size": 0.9, "mean_absolute_difference_in_changes_between_members_as_percent_of_their_mean_size": 6.1}, "RPBE against r²SCAN": {"on_each_member's_sign": {"agree": 2, "disagree": 0}, "on_each_pair's_order": {"agree": 1, "disagree": 0}, "mean_difference": -0.07, "mean_absolute_difference_as_percent_of_the_mean_size": 4.0, "mean_absolute_difference_in_changes_between_members_as_percent_of_their_mean_size": 8.2}}}]}